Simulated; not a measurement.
{"formula": "Ni15In4Si", "space_group": "P4/mmm", "property": "orbital make-up of the electronic states", "method": {"name": "r²SCAN, with Löwdin's projections of the states", "program": "our DFT code", "known_error": "In our tests on 61 crystals, our DFT code and VASP agreed within 0.05 eV on a centre and 1 point on a share nine times in ten, but another choice of orbitals often changes a share by 10 to 60% of itself, and typically moves a centre by 0.1 eV, or by 0.3 for an early metal's d and 0.7 for a metal's p."}, "notes": ["Our DFT code projects the states on free atoms' orbitals, made orthogonal by Löwdin's method, and our own script averages over energy, so counts and shares are approximate.", "A shell's centre is the mean energy of the middle 80% of its filled states, over all its element's atoms, and its marks are the means around their 10% and 90% points. Its count includes its share of the bonds, so a formally empty shell has one too.", "Energies are from the Fermi level, and states are counted down to −12 eV, or −17 for In 5s, In 5p and Si 3p. A shell may have gaps between its marks, so its centre is a mean and needn't be a level. Weight in a distant band can pull a mark far out, and the centre too.", "Densities of states are of both spins, and are converged to about 5%, except beside narrow peaks and in dips. Those at the Fermi level are averaged over about 0.1 eV, so beside a steep edge they take in its tail.", "The rest of the states lies in shells that aren't named, such as most elements' outer s, or in no orbital, as between the atoms. Most metals' empty p shells aren't projected on, so their neighbours' counts and shares take in part of that weight.", "These states are calculated without spin–orbit coupling, which would split In 5p."], "caution": "The crystal's structure or ground state is in some doubt; see the notes after the results.", "structure": {"cell": {"a": 3.666, "c": 18.147}, "sites": [["Ni", "1a", 0, 0, 0], ["Ni", "2e", 0, 0.5, 0.5], ["Ni", "2g", 0, 0, 0.1904], ["Ni", "2g", 0, 0, 0.3969], ["Ni", "4i", 0, 0.5, 0.0858], ["Ni", "4i", 0, 0.5, 0.2942], ["In", "2h", 0.5, 0.5, 0.1912], ["In", "2h", 0.5, 0.5, 0.3969], ["Si", "1c", 0.5, 0.5, 0]], "relaxed_in": "r²SCAN", "starting_structure": "a guess, made by putting other elements into a known structure and scaling its cell"}, "values": {"filled_shells": {"Ni 3d": {"electrons_per_atom": 8.9, "centre_eV": -1.82, "lower_mark_eV": -3.5, "upper_mark_eV": -0.7}, "In 5s": {"electrons_per_atom": 1.3, "centre_eV": -6.69, "lower_mark_eV": -9.1, "upper_mark_eV": -2.2}, "In 5p": {"electrons_per_atom": 2.5, "centre_eV": -4.07, "lower_mark_eV": -7.3, "upper_mark_eV": -1.7}, "Si 3p": {"electrons_per_atom": 3.0, "centre_eV": -5.06, "lower_mark_eV": -7.3, "upper_mark_eV": -2.4}}, "states_at_the_fermi_level_per_eV_per_atom": 0.73, "mean_states_per_eV_per_atom_in_ranges_from_the_fermi_level": {"−1.5 to 0 eV": 2.11, "−0.3 to 0 eV": 0.66, "0 to 0.3 eV": 0.67, "0 to 1.5 eV": 0.45}, "shares_at_the_fermi_level_percent": {"Ni 3d": 86, "In 5p": 4, "In 5s": 3, "Si 3p": 1, "the rest": 6}, "states_at_the_fermi_level_per_eV_per_atom_of_its_element": {"Ni 3d": 0.83, "In 5s": 0.11, "In 5p": 0.15, "Si 3p": 0.17}}, "ground_state": {"method": "r²SCAN", "program": "our DFT code", "energy_above_hull_meV_per_atom": 62, "magnetic_order": "ferromagnetic", "kind_of_order_is_decided_in_this_method": false}, "notes_on_the_results": {"notes": ["Within 1.5 eV of the Fermi level the density of states, per eV and atom and averaged over about 0.1 eV, is highest (3.18) at −1.00 eV. It stays above half of that from −2.58 to −0.53 eV, which reaches beyond those 1.5 eV. Within 1.5 eV of the Fermi level it is lowest (0.33) at +0.70 eV.", "The remaining notes are on the crystal's structure and ground state.", "The magnetic order is undecided, since the lowest states are too close to rank with confidence. DFT often gives a metal weak moments that the real one lacks, so this one's may not be real."]}, "run_times": {"this_property": ["Our DFT code, r²SCAN single point with density of states (20 atoms, 300 k-points, 1,296-point k-mesh for the density of states, spin-polarised): 3.5 min on 16 vCPUs (Intel Xeon)."]}}